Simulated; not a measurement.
{"material": "Fm-3m TaN(100) on P6₃cm GdInO₃(10-10)", "family": "metals on semiconductors and insulators", "design": {"substrate": "GdInO3", "film": "TaN Fm-3m", "fit": 1}, "method": "One abrupt interface between two stoichiometric slabs in vacuum, at 0 K, with the film strained to the substrate. Indices are on the axes of each space group's standard setting. Each crystal was relaxed beforehand in r²SCAN+rVV10 in VASP. The learned potential PET-MAD ranked its faces and endings, and with D3 chose the arrangement, and but for magnetic metals and some other magnets set the film's thinning and inner displacements and each slab's far face, which DFT holds as they are. r²SCAN+rVV10 in our DFT code (PAW, 480 eV, dipole correction) relaxed up to 6 Å on each side of the interface, and the same atoms of each slab alone, for up to three pairs of endings. The values are those of the pair with the highest work of separation less the cost of its two cuts, which is the potential's less what the bare slabs gain in DFT. Band edges are those of the unstrained bulk crystals in HSE06, plus any spin–orbit shift from r²SCAN in VASP, lined up by the atoms' potentials in each slab's middle, and followed to the interface along any field there.", "check_against_measurements": {"summary": "The barriers were compared with published measurements on 249 pairs, whatever face was measured and with a pair's two barriers related by its measured gap, and were 0.45 eV off for electrons and 0.53 for holes (root mean square), with the largest misses on wide gaps. Their differences between two substrates under one metal beat predicting none, though for electrons only narrowly without the gaps of over 5 eV, but those between two metals on one substrate didn't: they were 0.44 eV off against 0.38, though 70% of those measured at 0.2 eV or more had the right sign. The works were compared with those of 62 pairs, mostly from liquid drops on ceramics or glass and then raised by 28% (the median by which the solid metals' calculated surface energies exceed their liquids' measured surface tensions), and were 0.76 J/m² too high on average, most of all on nitrides, SiC and diamond, and their differences were worse than predicting none (1.04 against 0.54 J/m²). The dipole is unchecked. Where two metals' barriers were calculated to differ by 0.65 eV or more, the measured difference was typically a third of that, so a ranking of metals is the calculation's, and may not hold in real contacts. The 25 electron barriers that were calculated at 0.6 eV or less, with 1.5 eV or more for holes, were 0.5 eV too low on average. About a fifth of the library was added after this comparison: most of its magnets, ordered alloys and semimetals, every crystal of over 24 atoms, and those with Pr, Nd or a noble gas. Eleven electron barriers with those metals, seven of them Cr's, were then 0.77 eV off, or 0.43 without Cr on BN, which was 2.2 eV too low. Three more were stopped unfinished.", "properties": {"electron barrier": {"bar": "missed, with an error in a change of substrate of 0.63 eV, against a bar of 0.40 and 1.31 for predicting no change", "least_change_taken_as_resolved": "0.65 eV"}, "hole barrier": {"bar": "missed, with an error in a change of substrate of 0.80 eV, against a bar of 0.40 and 1.71 for predicting no change", "least_change_taken_as_resolved": "0.8 eV"}}, "failed": {"a barrier's change between two metals on one substrate": "an error of 0.44 eV, against a bar of 0.40 and 0.38 for predicting no change", "work of separation": "an error in a change of 1.04 J/m², against a bar of 0.45 and 0.54 for predicting no change"}}, "known_limit": "Against measurements of liquid metals on crystals with a gap, this method's works of separation did worse than predicting no change. They are those of ideal, clean faces, and can be many times the measured ones, above all on diamond, SiC and nitrides. Where our DFT code holds a lanthanide's 4f shell in the core, it uses pslibrary's PAW files with an added f projector. That projector was set by agreement with VASP, so a repeat in VASP isn't wholly independent.", "warnings": ["The 4f electrons of Gd are held in the core, as for a trivalent atom, by pslibrary's PAW files with an added f projector that was set by agreement with VASP.", "Only those faces of GdInO₃ that have small cells were tried, so it may have one of lower energy.", "Nothing tests how far the two crystals would react in time, or whether this interface could be grown. Other faces, endings or oxygen contents can give very different values."], "caution": "Some of these results are doubtful; see the notes after them.", "substrate": {"formula": "GdInO3", "space_group": "P6_3cm", "lattice_lengths_A": [6.323, 6.323, 12.297], "face": "(10-10)", "cells_in_the_ending": 1, "outer_planes_before_relaxing": "Gd₂In₂O₄, O₂ at 0.3 Å, Gd₂In₂O₆ at 2.0 Å", "on_the_relaxed_bare_face": "each element's outermost atom lies at a depth of 0.0 Å for O, 0.2 Å for In and 0.3 Å for Gd", "hse06_gap_eV": 3.54, "r2scan_rvv10_gap_without_spin_orbit_coupling_eV": 2.57, "spin_orbit_coupling_included": true, "bare_ionisation_energy_eV": 6.39, "bare_electron_affinity_eV": 2.85}, "film": {"formula": "TaN", "space_group": "Fm-3m", "lattice_lengths_A": [4.389, 4.389, 4.389], "face": "(100)", "cells_in_the_ending": 1, "outer_planes_before_relaxing": "TaN, TaN at 2.2 Å", "on_the_relaxed_bare_face": "each element's outermost atom lies at a depth of 0.0 Å for N and 0.4 Å for Ta", "note": "The lattice lengths are the unstrained crystal's, and the bare levels the strained film's.", "bare_work_function_eV": 2.99}, "fit": "8 cells of TaN(100) on 1 of GdInO₃(10-10), with [011] along [1-210], in 77.8 Å² and 216 atoms; the film is strained by +1.9% and −0.9% in the plane and +0.1% along its normal", "values": {"electron_barrier_eV": 0.73, "hole_barrier_eV": 2.81, "work_of_separation_J_per_m2": 2.69, "shortest_distance_across_A": 1.8, "interface_dipole_eV": -0.6}, "standard_errors": {"work_of_separation_J_per_m2": 0.09, "electron_barrier_eV": 0.34, "hole_barrier_eV": 0.34, "interface_dipole_eV": 0.35, "shortest_distance_across_A": 0.04}, "definitions": {"electron_barrier_eV": "The substrate's conduction edge less the Fermi level.", "hole_barrier_eV": "The Fermi level less the substrate's valence edge.", "work_of_separation_J_per_m2": "The energy to part the interface into two relaxed slabs, with the film still strained.", "shortest_distance_across_A": "The shortest distance between an atom of the substrate and one of the film.", "interface_dipole_eV": "How far joining raises the film's levels against the substrate's, from where a common vacuum level puts them.", "standard_errors": "Rough allowances for tied endings, a field in a slab, charge in r²SCAN's bands or a semimetal's gap on the k-mesh. They aren't statistical, and leave out the method's own error."}, "search": ["the learned potential PET-MAD, with D3's dispersion, relaxed 30 placings of 3 pairs of endings, and has a work of separation of 2.37 J/m² for this one", "GdInO₃ ends, before relaxing and in one cell of its face, in Gd₂In₂O₄, O₂ at 0.3 Å, Gd₂In₂O₆ at 2.0 Å", "TaN ends, before relaxing and in one cell of its face, in TaN, TaN at 2.2 Å", "the potential has no spin, and was given Y in place of Gd"], "other_endings": ["in the same DFT with GdInO₃ ending in Gd₂In₂O₆, Gd₂In₂O₄ at 1.8 Å, O₂ at 2.0 Å, which ranks 0.07 J/m² behind: electron barrier 0.67 eV, hole barrier 2.87 eV, dipole −0.51 eV and work of separation 2.63 J/m², with a bare ionisation energy of 6.37 eV for GdInO₃ and Ta–O nearest across (its joined cell's furthest atom, of O, moved 1.77 Å; less sure, for a rearranged joined cell, the start of a reaction or of mixing and an unsettled relaxation)", "in the same DFT with GdInO₃ ending in Gd₂In₂O₄, O₂ at 0.3 Å, Gd₂In₂O₄ at 1.9 Å, O₂ at 2.1 Å, which ranks 0.19 J/m² behind: electron barrier 0.05 eV, hole barrier 3.49 eV, dipole +0.10 eV and work of separation 2.50 J/m², with a bare ionisation energy of 6.37 eV for GdInO₃ and Ta–O nearest across (its joined cell's furthest atom, of O, moved 1.80 Å; less sure, for charge in r²SCAN's own bands, a rearranged joined cell, the start of a reaction or of mixing and an unsettled relaxation)", "another pair of endings ties with the first, in this ranking or in the potential's alone, so its values could have come first"], "bonding": "shortest distance across 1.80 Å (Ta–O, the film's atom first); contacts within 1.17 times their covalent radii and 0.7 Å of both atoms' shortest: Ta–O 7.7 per nm² at 1.80–2.02 Å, N–Gd 2.6 per nm² at 2.67–2.68 Å, Ta–In 2.6 per nm² at 2.99–3.00 Å", "structure": {"cell_A": [[6.323, 0.0, 0.0], [0.0, 12.297, 0.0], [0.0, 0.0, 48.0]], "symbols": "O O Gd Gd In In O O O O Gd Gd In In O O O O O O O O Gd Gd O O In In O O O O In In Gd Gd O O O O Gd Gd In In O O O O O O O O Gd Gd In In O O O O O O In In Gd Gd O O O O Gd Gd In In O O O O O O O O Gd Gd O O In In O O O O In In Gd Gd O O O O Gd Gd In In O O O O O O O O Gd Gd O O In In O O Ta N Ta N Ta N Ta N Ta N Ta N Ta N Ta N Ta N Ta N Ta N Ta N Ta N Ta N Ta N Ta N Ta N Ta N Ta N Ta N Ta N Ta N Ta N Ta N Ta N Ta N Ta N Ta N Ta N Ta N Ta N Ta N Ta N Ta N Ta N Ta N Ta N Ta N Ta N Ta N Ta N Ta N Ta N Ta N Ta N Ta N Ta N Ta N", "substrate_atoms": 120, "positions_from_the_learned_potential_A": [[1.78, 0.85, 7.12], [4.55, 7.0, 7.11], [6.25, 5.62, 7.41], [0.07, 11.77, 7.41], [1.84, 2.87, 7.32], [4.49, 9.02, 7.32], [6.12, 3.33, 7.17], [0.21, 9.48, 7.16], [2.12, 4.88, 7.33], [4.21, 11.03, 7.33], [3.18, 0.01, 8.94], [3.15, 6.16, 8.94], [1.12, 8.97, 8.96], [5.21, 2.82, 8.96], [3.18, 8.58, 9.01], [3.14, 2.43, 9.01], [1.27, 11.11, 9.09], [5.05, 4.96, 9.09], [0.89, 6.87, 8.98], [5.44, 0.72, 8.98], [4.14, 11.08, 10.65], [2.18, 4.94, 10.65], [0.0, 11.87, 10.85], [6.32, 5.72, 10.85], [0.02, 9.3, 10.78], [6.31, 3.15, 10.77], [4.24, 8.98, 10.82], [2.09, 2.83, 10.82], [4.3, 6.9, 10.98], [2.02, 0.75, 10.98], [5.18, 0.76, 12.45], [1.15, 6.91, 12.45], [5.27, 2.84, 12.61], [1.05, 8.99, 12.61], [3.16, 5.71, 12.61], [3.16, 11.86, 12.61], [3.16, 3.18, 12.61], [3.16, 9.32, 12.61], [5.36, 4.93, 12.76], [0.97, 11.08, 12.76], [6.32, 0.02, 14.43], [6.32, 6.17, 14.43], [4.21, 8.99, 14.43], [2.11, 2.84, 14.43], [6.32, 8.61, 14.43], [6.32, 2.46, 14.43], [4.39, 11.08, 14.43], [1.93, 4.93, 14.43], [4.03, 6.91, 14.43], [2.29, 0.76, 14.43], [0.97, 11.08, 16.1], [5.36, 4.93, 16.1], [3.16, 11.86, 16.26], [3.16, 5.71, 16.26], [1.05, 8.99, 16.26], [5.27, 2.84, 16.26], [3.16, 9.32, 16.26], [3.16, 3.18, 16.26], [1.15, 6.91, 16.42], [5.18, 0.76, 16.42], [2.02, 0.76, 17.92], [4.31, 6.91, 17.92], [2.11, 2.84, 18.08], [4.22, 8.99, 18.08], [0.0, 5.71, 18.08], [0.0, 11.86, 18.08], [0.0, 3.18, 18.08], [0.0, 9.32, 18.08], [2.2, 4.93, 18.24], [4.13, 11.08, 18.24], [3.16, 0.02, 19.91], [3.16, 6.17, 19.91], [1.05, 8.99, 19.91], [5.27, 2.84, 19.91], [3.16, 8.61, 19.91], [3.16, 2.46, 19.91], [1.23, 11.08, 19.91], [5.09, 4.93, 19.91], [0.87, 6.91, 19.91], [5.45, 0.76, 19.91], [4.13, 11.08, 21.58], [2.2, 4.93, 21.58], [6.32, 11.86, 21.73], [6.32, 5.71, 21.73], [6.32, 9.32, 21.73], [6.32, 3.18, 21.73], [4.22, 8.99, 21.73], [2.11, 2.84, 21.73], [4.31, 6.91, 21.89], [2.02, 0.76, 21.89], [5.24, 0.77, 23.4], [1.09, 6.92, 23.4], [5.26, 2.86, 23.56], [1.06, 9.01, 23.56], [3.14, 5.69, 23.48], [3.18, 11.84, 23.47], [3.16, 3.19, 23.54], [3.16, 9.34, 23.55], [5.37, 4.96, 23.73], [0.96, 11.11, 23.73], [0.04, 0.12, 25.25], [6.29, 6.27, 25.25], [4.15, 8.98, 25.51], [2.17, 2.83, 25.52], [6.32, 8.59, 25.41], [0.02, 2.44, 25.41], [4.5, 11.15, 25.26], [1.83, 5.01, 25.27], [4.01, 6.82, 25.26], [2.31, 0.67, 25.25], [1.37, 0.52, 27.67], [4.96, 6.67, 27.68], [3.25, 11.79, 26.95], [3.07, 5.64, 26.97], [4.67, 9.99, 27.65], [1.67, 3.83, 27.66], [1.45, 9.09, 26.99], [4.89, 2.95, 26.99], [1.5, 6.97, 27.65], [4.83, 0.81, 27.64], [3.02, 8.47, 40.53], [1.45, 10.01, 40.89], [1.55, 10.01, 38.61], [3.13, 8.48, 38.37], [3.05, 8.48, 36.17], [1.46, 10.02, 36.36], [1.74, 10.03, 34.11], [3.13, 8.28, 34.02], [3.1, 8.56, 31.87], [1.38, 9.99, 31.95], [1.65, 9.92, 29.83], [3.22, 8.36, 29.7], [3.02, 5.4, 40.53], [1.45, 6.94, 40.89], [1.55, 6.94, 38.61], [3.13, 5.41, 38.37], [3.05, 5.4, 36.17], [1.46, 6.94, 36.36], [1.57, 6.76, 34.11], [3.39, 5.42, 34.03], [3.18, 5.25, 31.87], [1.77, 6.88, 31.9], [1.48, 6.97, 29.66], [3.19, 5.38, 29.66], [3.02, 2.32, 40.53], [1.45, 3.86, 40.89], [1.55, 3.87, 38.61], [3.13, 2.33, 38.37], [3.05, 2.33, 36.17], [1.46, 3.87, 36.36], [1.76, 3.89, 34.09], [3.1, 2.13, 34.02], [3.23, 2.4, 31.87], [1.5, 3.79, 31.87], [1.69, 3.76, 29.48], [3.12, 2.21, 29.7], [3.02, 11.54, 40.53], [1.45, 0.79, 40.89], [1.55, 0.79, 38.61], [3.13, 11.56, 38.37], [3.05, 11.55, 36.17], [1.46, 0.8, 36.36], [1.57, 0.58, 34.1], [3.38, 11.56, 34.03], [3.05, 11.43, 31.88], [1.65, 0.82, 31.87], [1.42, 0.75, 29.49], [3.16, 11.53, 29.67], [6.19, 8.47, 40.53], [4.61, 10.01, 40.89], [4.71, 10.01, 38.61], [6.3, 8.48, 38.37], [6.21, 8.48, 36.17], [4.62, 10.02, 36.36], [4.71, 9.83, 34.14], [0.19, 8.5, 34.04], [0.06, 8.3, 31.88], [4.81, 9.97, 31.89], [4.67, 9.9, 29.47], [6.28, 8.51, 29.7], [6.19, 5.4, 40.53], [4.61, 6.94, 40.89], [4.71, 6.94, 38.61], [6.3, 5.41, 38.37], [6.21, 5.4, 36.17], [4.62, 6.94, 36.36], [4.92, 6.95, 34.1], [6.28, 5.2, 34.07], [0.09, 5.5, 31.94], [4.66, 6.91, 31.87], [4.91, 6.91, 29.49], [0.04, 5.32, 29.81], [6.19, 2.32, 40.53], [4.61, 3.86, 40.89], [4.71, 3.87, 38.61], [6.3, 2.33, 38.37], [6.21, 2.33, 36.17], [4.62, 3.87, 36.36], [4.73, 3.65, 34.14], [0.24, 2.34, 34.04], [6.24, 2.21, 31.89], [4.9, 3.93, 31.97], [4.72, 3.74, 29.83], [0.07, 2.34, 29.7], [6.19, 11.54, 40.53], [4.61, 0.79, 40.89], [4.71, 0.79, 38.61], [6.3, 11.56, 38.37], [6.21, 11.55, 36.17], [4.62, 0.8, 36.36], [4.89, 0.82, 34.09], [6.26, 11.36, 34.07], [6.32, 11.64, 31.94], [4.59, 0.69, 31.87], [4.84, 0.84, 29.64], [6.29, 11.48, 29.81]], "relaxed_positions_A": [[1.78, 0.85, 7.12], [4.55, 7.0, 7.11], [6.25, 5.62, 7.41], [0.07, 11.77, 7.41], [1.84, 2.87, 7.32], [4.49, 9.02, 7.32], [6.12, 3.33, 7.17], [0.21, 9.48, 7.16], [2.12, 4.88, 7.33], [4.21, 11.03, 7.33], [3.18, 0.01, 8.94], [3.15, 6.16, 8.94], [1.12, 8.97, 8.96], [5.21, 2.82, 8.96], [3.18, 8.58, 9.01], [3.14, 2.43, 9.01], [1.27, 11.11, 9.09], [5.05, 4.96, 9.09], [0.89, 6.87, 8.98], [5.44, 0.72, 8.98], [4.14, 11.08, 10.65], [2.18, 4.94, 10.65], [0.0, 11.87, 10.85], [6.32, 5.72, 10.85], [0.02, 9.3, 10.78], [6.31, 3.15, 10.77], [4.24, 8.98, 10.82], [2.09, 2.83, 10.82], [4.3, 6.9, 10.98], [2.02, 0.75, 10.98], [5.18, 0.76, 12.45], [1.15, 6.91, 12.45], [5.27, 2.84, 12.61], [1.05, 8.99, 12.61], [3.16, 5.71, 12.61], [3.16, 11.86, 12.61], [3.16, 3.18, 12.61], [3.16, 9.32, 12.61], [5.36, 4.93, 12.76], [0.97, 11.08, 12.76], [6.32, 0.02, 14.43], [6.32, 6.17, 14.43], [4.21, 8.99, 14.43], [2.11, 2.84, 14.43], [6.32, 8.61, 14.43], [6.32, 2.46, 14.43], [4.39, 11.08, 14.43], [1.93, 4.93, 14.43], [4.03, 6.91, 14.43], [2.29, 0.76, 14.43], [0.97, 11.08, 16.1], [5.36, 4.93, 16.1], [3.16, 11.86, 16.26], [3.16, 5.71, 16.26], [1.05, 8.99, 16.26], [5.27, 2.84, 16.26], [3.16, 9.32, 16.26], [3.16, 3.18, 16.26], [1.15, 6.91, 16.42], [5.18, 0.76, 16.42], [2.02, 0.76, 17.92], [4.31, 6.91, 17.92], [2.11, 2.84, 18.08], [4.22, 8.99, 18.08], [0.0, 5.71, 18.08], [0.0, 11.86, 18.08], [0.0, 3.18, 18.08], [0.0, 9.32, 18.08], [2.2, 4.93, 18.24], [4.13, 11.08, 18.24], [3.16, 0.02, 19.91], [3.16, 6.17, 19.91], [1.05, 8.99, 19.91], [5.27, 2.84, 19.91], [3.16, 8.61, 19.91], [3.16, 2.46, 19.91], [1.23, 11.08, 19.91], [5.09, 4.93, 19.91], [0.87, 6.91, 19.91], [5.45, 0.76, 19.91], [4.13, 11.08, 21.58], [2.2, 4.93, 21.58], [6.32, 11.86, 21.73], [6.32, 5.71, 21.73], [6.32, 9.32, 21.73], [6.32, 3.18, 21.73], [4.22, 8.99, 21.73], [2.11, 2.84, 21.73], [4.31, 6.91, 21.89], [2.02, 0.76, 21.89], [5.25, 0.79, 23.43], [1.08, 6.94, 23.43], [5.28, 2.87, 23.6], [1.05, 9.02, 23.6], [3.14, 5.68, 23.52], [3.19, 11.83, 23.52], [3.16, 3.18, 23.54], [3.17, 9.33, 23.54], [5.38, 4.96, 23.76], [0.95, 11.1, 23.76], [0.04, 0.13, 25.33], [6.28, 6.28, 25.33], [4.08, 8.97, 25.55], [2.25, 2.82, 25.55], [6.28, 8.61, 25.45], [0.05, 2.46, 25.45], [4.51, 11.15, 25.29], [1.82, 5.0, 25.3], [4.01, 6.79, 25.31], [2.32, 0.64, 25.3], [1.37, 0.57, 27.76], [4.96, 6.71, 27.77], [3.26, 11.77, 27.03], [3.07, 5.63, 27.03], [4.71, 10.02, 27.74], [1.62, 3.88, 27.74], [1.43, 9.09, 27.03], [4.91, 2.94, 27.02], [1.49, 6.99, 27.73], [4.85, 0.84, 27.71], [3.1, 8.43, 40.59], [1.53, 9.97, 40.95], [1.63, 9.97, 38.67], [3.21, 8.44, 38.43], [3.13, 8.44, 36.23], [1.54, 9.98, 36.42], [1.61, 10.14, 34.23], [3.0, 8.44, 34.07], [3.12, 8.61, 31.89], [1.4, 10.01, 32.07], [1.61, 9.96, 29.89], [3.23, 8.38, 29.74], [3.1, 5.35, 40.59], [1.53, 6.89, 40.95], [1.63, 6.9, 38.67], [3.21, 5.37, 38.43], [3.13, 5.36, 36.23], [1.54, 6.9, 36.42], [1.61, 6.77, 34.16], [3.37, 5.37, 34.06], [3.2, 5.22, 31.88], [1.8, 6.9, 31.98], [1.49, 6.94, 29.75], [3.16, 5.39, 29.7], [3.1, 2.28, 40.59], [1.53, 3.82, 40.95], [1.63, 3.82, 38.67], [3.21, 2.29, 38.43], [3.13, 2.29, 36.23], [1.54, 3.83, 36.42], [1.62, 3.99, 34.15], [3.0, 2.28, 34.06], [3.21, 2.44, 31.9], [1.48, 3.82, 31.92], [1.59, 3.78, 29.54], [3.09, 2.23, 29.74], [3.1, 11.5, 40.59], [1.53, 0.75, 40.95], [1.63, 0.75, 38.67], [3.21, 11.51, 38.43], [3.13, 11.51, 36.23], [1.54, 0.75, 36.42], [1.6, 0.61, 34.17], [3.36, 11.54, 34.05], [3.13, 11.38, 31.87], [1.69, 0.77, 31.92], [1.47, 0.78, 29.56], [3.18, 11.54, 29.69], [6.26, 8.43, 40.59], [4.69, 9.97, 40.95], [4.79, 9.97, 38.67], [6.38, 8.44, 38.43], [6.29, 8.44, 36.23], [4.7, 9.98, 36.42], [4.74, 9.82, 34.15], [0.2, 8.47, 34.09], [0.05, 8.32, 31.92], [4.86, 9.97, 31.92], [4.76, 9.9, 29.53], [6.31, 8.49, 29.71], [6.26, 5.35, 40.59], [4.69, 6.89, 40.95], [4.79, 6.9, 38.67], [6.38, 5.37, 38.43], [6.29, 5.36, 36.23], [4.7, 6.9, 36.42], [4.75, 7.05, 34.17], [6.16, 5.35, 34.13], [0.08, 5.52, 32.0], [4.65, 6.9, 31.92], [4.86, 6.95, 29.57], [0.02, 5.33, 29.86], [6.26, 2.28, 40.59], [4.69, 3.82, 40.95], [4.79, 3.82, 38.67], [6.38, 2.29, 38.43], [6.29, 2.29, 36.23], [4.7, 3.83, 36.42], [4.76, 3.66, 34.23], [0.2, 2.31, 34.07], [6.27, 2.19, 31.91], [4.93, 3.89, 32.06], [4.72, 3.76, 29.89], [0.06, 2.34, 29.72], [6.26, 11.5, 40.59], [4.69, 0.75, 40.95], [4.79, 0.75, 38.67], [6.38, 11.51, 38.43], [6.29, 11.51, 36.23], [4.7, 0.75, 36.42], [4.76, 0.91, 34.17], [6.16, 11.51, 34.11], [6.3, 11.66, 31.98], [4.56, 0.71, 31.98], [4.82, 0.83, 29.74], [6.29, 11.49, 29.85]], "largest_force_eV_per_A": 0.385}, "notes_on_the_results": {"warnings": ["The joined cell has rearranged, moving an atom of O in GdInO₃ by 2.0 Å, and another search could end elsewhere.", "The crystals have begun to react or mix, and the values include that. These atoms have lost at least half of their shortest bonds to their own crystal, and are bonded to the other: 2 O of GdInO₃ (from Gd to Ta), 2 O of GdInO₃ (from In to Ta) and 2 In of GdInO₃ (from O to Ta).", "Relaxation hadn't settled in the joined cell (0.39 eV/Å)."]}, "run_times": ["structure search with the learned potential PET-MAD and D3 (216 atoms): 953 s on 16 vCPUs (AMD EPYC).", "r²SCAN+rVV10 potentials and edges of a bulk crystal in our DFT code (30 atoms): 11 s on 16 vCPUs (AMD EPYC).", "HSE06 band edges of a bulk crystal in our DFT code (30 atoms): 59 s on 60 vCPUs (AMD EPYC).", "r²SCAN+rVV10 relaxation of a slab in our DFT code, 12 runs (120 to 216 atoms): 766 to 14,414 s each on 16 vCPUs (AMD EPYC, Intel Xeon).", "r²SCAN+rVV10 single point of a slab in our DFT code, 3 runs (216 atoms): 1,173 to 2,574 s each on 60 vCPUs (AMD EPYC, Intel Xeon).", "r²SCAN+rVV10 single point of a slab in our DFT code, 3 runs (120 atoms): 514 to 1,057 s each on 16 vCPUs (AMD EPYC, Intel Xeon).", "r²SCAN+rVV10 relaxation of a slab in our DFT code (96 atoms): 367 s on 16 vCPUs (Intel Xeon).", "r²SCAN+rVV10 single point of a slab in our DFT code (96 atoms): 414 s on 16 vCPUs (Intel Xeon)."]}